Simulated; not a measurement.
{"series": "Ordered monolayers: R = octyl; Si–H* + R–C≡CH → Si–CH=CHR*", "what_changes": "the face", "about": "These values are gathered from the members' own records, and the series may have further members that aren't given here. A pair of members is compared in the methods that have both. The methods disagree on it if two put it in opposite orders, each by more than any stated margin, and it's otherwise too close to tell if one is within that margin. Signs are counted likewise. A percentage is null where the mean size is within the margin. Agreement between methods doesn't show that they're right.", "quantities": [{"quantity": "the energy of the equation, per molecule, in eV", "methods_and_checks": ["Plane-wave PAW DFT in VASP 6.6.1, at 0 K with no vibrations. rev-vdW-DF2 relaxed the structures, and r²SCAN+rVV10, optB88-vdW and BEEF-vdW are single points on those. Each member's value is that of its density nearest to close packing, of up to three, leaving out any so crowded that a sparser layer is over 0.1 eV lower per molecule and lower even per area, and if possible any with an unbound molecule. Its note gives that density, which also moves its values. These calculations missed our marks against measured monolayers, as their changes of work function are off by 69 to 87%, mostly too negative, and their energies are unchecked. A second, harder search of 55 random layers found a packing over 0.1 eV lower for 3 of them, by up to 0.3 eV (16%). It moved their changes of work function, which depend strongly on the packing, by about 0.14 eV (12%) on average, and by up to 1.6 eV."], "members": [{"member": "Si(100)-(2×1), with one H on each dimer atom", "note": "At 3.38 molecules per nm².", "rev-vdW-DF2": -2.62, "r²SCAN+rVV10": -2.7, "optB88-vdW": -2.87, "BEEF-vdW": -2.37}, {"member": "Si(110), with one H on each top Si atom", "note": "At 4.79 molecules per nm².", "rev-vdW-DF2": -2.59, "r²SCAN+rVV10": -2.65, "optB88-vdW": -2.85, "BEEF-vdW": -2.34}, {"member": "Si(111), with one H on each top Si atom", "note": "At 3.91 molecules per nm².", "rev-vdW-DF2": -2.64, "r²SCAN+rVV10": -2.72, "optB88-vdW": -2.91, "BEEF-vdW": -2.39}], "agreement": {"margin": 0.1, "all methods": {"on_each_member's_sign": {"agree": 3, "disagree": 0}, "on_each_pair's_order": {"agree": 0, "disagree": 0, "too_close_to_tell": 3}}, "r²SCAN+rVV10 against rev-vdW-DF2": {"on_each_member's_sign": {"agree": 3, "disagree": 0}, "on_each_pair's_order": {"agree": 0, "disagree": 0, "too_close_to_tell": 3}, "mean_difference": -0.0733, "mean_absolute_difference_as_percent_of_the_mean_size": 2.8, "mean_absolute_difference_in_changes_between_members_as_percent_of_their_mean_size": null}, "optB88-vdW against rev-vdW-DF2": {"on_each_member's_sign": {"agree": 3, "disagree": 0}, "on_each_pair's_order": {"agree": 0, "disagree": 0, "too_close_to_tell": 3}, "mean_difference": -0.26, "mean_absolute_difference_as_percent_of_the_mean_size": 9.9, "mean_absolute_difference_in_changes_between_members_as_percent_of_their_mean_size": null}, "BEEF-vdW against rev-vdW-DF2": {"on_each_member's_sign": {"agree": 3, "disagree": 0}, "on_each_pair's_order": {"agree": 0, "disagree": 0, "too_close_to_tell": 3}, "mean_difference": 0.25, "mean_absolute_difference_as_percent_of_the_mean_size": 9.6, "mean_absolute_difference_in_changes_between_members_as_percent_of_their_mean_size": null}}}, {"quantity": "the change of work function, in eV", "methods_and_checks": ["Plane-wave PAW DFT in VASP 6.6.1, at 0 K with no vibrations. rev-vdW-DF2 relaxed the structures, and r²SCAN+rVV10, optB88-vdW and BEEF-vdW are single points on those. Each member's value is that of its density nearest to close packing, of up to three, leaving out any so crowded that a sparser layer is over 0.1 eV lower per molecule and lower even per area, and if possible any with an unbound molecule. Its note gives that density, which also moves its values. These calculations missed our marks against measured monolayers, as their changes of work function are off by 69 to 87%, mostly too negative, and their energies are unchecked. A second, harder search of 55 random layers found a packing over 0.1 eV lower for 3 of them, by up to 0.3 eV (16%). It moved their changes of work function, which depend strongly on the packing, by about 0.14 eV (12%) on average, and by up to 1.6 eV."], "members": [{"member": "Si(100)-(2×1), with one H on each dimer atom", "note": "At 3.38 molecules per nm².", "rev-vdW-DF2": -0.91, "r²SCAN+rVV10": -0.93, "optB88-vdW": -0.9, "BEEF-vdW": -0.91}, {"member": "Si(110), with one H on each top Si atom", "note": "At 4.79 molecules per nm².", "rev-vdW-DF2": -1.09, "r²SCAN+rVV10": -1.13, "optB88-vdW": -1.08, "BEEF-vdW": -1.08}, {"member": "Si(111), with one H on each top Si atom", "note": "At 3.91 molecules per nm².", "rev-vdW-DF2": -0.97, "r²SCAN+rVV10": -0.99, "optB88-vdW": -0.97, "BEEF-vdW": -0.97}], "agreement": {"margin": 0.3, "all methods": {"on_each_member's_sign": {"agree": 3, "disagree": 0}, "on_each_pair's_order": {"agree": 0, "disagree": 0, "too_close_to_tell": 3}}, "r²SCAN+rVV10 against rev-vdW-DF2": {"on_each_member's_sign": {"agree": 3, "disagree": 0}, "on_each_pair's_order": {"agree": 0, "disagree": 0, "too_close_to_tell": 3}, "mean_difference": -0.0267, "mean_absolute_difference_as_percent_of_the_mean_size": 2.7, "mean_absolute_difference_in_changes_between_members_as_percent_of_their_mean_size": null}, "optB88-vdW against rev-vdW-DF2": {"on_each_member's_sign": {"agree": 3, "disagree": 0}, "on_each_pair's_order": {"agree": 0, "disagree": 0, "too_close_to_tell": 3}, "mean_difference": 0.00667, "mean_absolute_difference_as_percent_of_the_mean_size": 0.7, "mean_absolute_difference_in_changes_between_members_as_percent_of_their_mean_size": null}, "BEEF-vdW against rev-vdW-DF2": {"on_each_member's_sign": {"agree": 3, "disagree": 0}, "on_each_pair's_order": {"agree": 0, "disagree": 0, "too_close_to_tell": 3}, "mean_difference": 0.00333, "mean_absolute_difference_as_percent_of_the_mean_size": 0.3, "mean_absolute_difference_in_changes_between_members_as_percent_of_their_mean_size": null}}}]}